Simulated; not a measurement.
{"formula": "Ir2O2F3", "space_group": "C2/c", "property": "Bader charges", "method": {"name": "r²SCAN, with Bader's analysis of the density", "program": "our DFT code", "known_error": "In our tests on over 100 crystals, our DFT code's and VASP's mean charges of an element differed by 0.01 e in the median, and by about 0.3 e at most, in perchlorates, where our DFT code's match a calculation with all the electrons."}, "notes": ["A Bader charge is not an oxidation state: in a salt it's usually smaller, and in an alloy it also counts how the atoms share the space.", "Our own script averages the atoms' charges, and gives any maximum of the density on a bond between two like atoms of a non-metal or metalloid to those atoms.", "Electrons between the atoms, as in an electride, count as an atom's unless the density has a maximum there.", "The values leave out spin–orbit coupling.", "The remaining notes are on the crystal's structure and ground state.", "Without a U, r²SCAN can turn an insulating oxide or halide with moments into a metal.", "r²SCAN can give a metal moments that are too large, or that the real one lacks, and can choose the wrong order."], "caution": "The crystal's structure or ground state is in some doubt; see the notes after the results.", "values": {"mean_charges_e": {"Ir": 1.81, "O": -0.89, "F": -0.62}, "mean_basin_volumes_Å3": {"Ir": 12.8, "O": 9.9, "F": 11.3}}, "structure": {"cell": {"a": 12.505, "b": 4.675, "c": 5.495, "beta": 99.14}, "sites": [["Ir", "8f", 0.1514, 0.2395, 0.2944], ["O", "8f", 0.2034, 0.089, 0.629], ["F", "4e", 0, 0.063, 0.25], ["F", "8f", 0.0964, 0.4161, 0.9585]], "relaxed_in": "r²SCAN", "starting_structure": "a guess, made by putting other elements into another crystal's structure, and relaxing or resizing it with learned potentials"}, "ground_state": {"method": "r²SCAN", "program": "our DFT code", "energy_above_hull_meV_per_atom": 0, "magnetic_order": "antiferromagnetic", "kind_of_order_is_decided_in_this_method": false}, "notes_on_the_results": {"notes": ["The remaining notes are on the crystal's structure and ground state.", "The magnetic order is undecided, since the lowest states are too close to rank with confidence.", "Spin–orbit coupling takes the ground state's density of states at the Fermi level from 0.34 to 0.48 per eV per atom.", "Spin–orbit coupling takes the ground state's largest spin moment from 0.16 to 0.07 μB."]}, "run_times": {"this_property": ["Our DFT code, r²SCAN single point with Bader charges (28 atoms, 336 k-points, spin-polarised): 83 s on 16 vCPUs (AMD EPYC)."]}}